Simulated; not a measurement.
{"series": "Ir clusters on monolayer h-BN", "what_changes": "the number of atoms", "about": "These values are gathered from the members' own records, and the series may have further members that aren't given here. A pair of members is compared in the methods that have both. The methods disagree on it if two put it in opposite orders, each by more than any stated margin, and it's otherwise too close to tell if one is within that margin. Signs are counted likewise. A percentage is null where the mean size is within the margin. Agreement between methods doesn't show that they're right.", "quantities": [{"quantity": "heaped less flat, for the whole cluster (positive if flat is lower), in eV", "methods_and_checks": ["Slab DFT in our DFT code, on the lowest flat and heaped clusters that a search with learned potentials and DFT found. Each semilocal method relaxed those, and any hybrid's or VASP's values are single points. A positive binding is a gain. One that breaks or much stretches a bond of the slab counts as reacted, and is used only where no other was found, or where most clusters react. A cluster is heaped if an atom sits on top of others, or stands over 1.2 Å above one and clearly further from the slab, so an upright one counts. Any other is called flat, and can be tilted, puckered or even three-dimensional. Either may be a saddle. This method missed our own marks against measurements. In r²SCAN+rVV10, dimers' binding on metals had a median error of 47% (0.09 eV; always guessing the measured median gives 34%), too strong in 6 of 14, with the right sign in 10 of 11 changes over 0.1 eV. Lone atoms' binding, nearly all on metals, had a median error of 26% (0.53 eV; always guessing the measured median gives 15%), too strong in 21 of 26, with the right sign in 48 of 62 changes over 0.1 eV. Whether the flat cluster of six is the lower gave the observed wetting in 50 of 59 pairs, and wrongly said 'wets' in 9 and 'does not wet' in 0, while guessing that metals alone are wetted gets 50. No nitride, silica or passivated face was among these. The search can miss a form's lowest cluster, and the slab, its mesh or a sheet's cell can be too small. A search of twice the effort from another seed, on 25 random pairs whose surface mostly stays intact, ended over 0.1 eV lower for 8 of 129 structures and as much higher for 1 (by at most 1.2 eV, or 11% of that one's binding against free atoms). It found 6 forms that the first hadn't, and missed 3. With a denser mesh (and a metal one layer thicker) or a wider sheet, the binding per atom of 12 clusters of four against free atoms moved by at most 0.09 eV (2%). Heaped less flat moved by at most 0.11 eV (10% of its mean size), but for one case whose new search missed the lowest heap, by 2.0 eV."], "members": [{"member": "2 atoms", "note": "In rev-vdW-DF2 its lone adatom is another, from a wider search.", "r²SCAN+rVV10": -0.47, "PBEsol": -0.2, "rev-vdW-DF2": -0.48, "HSE06+D3(BJ)": -0.49}, {"member": "3 atoms", "note": "In rev-vdW-DF2 its lone adatom is another, from a wider search.", "r²SCAN+rVV10": -0.74, "PBEsol": -0.64, "rev-vdW-DF2": -0.64}, {"member": "4 atoms", "note": "Its flat form's atoms differ in height by 1.1 Å, so that form isn't a level layer. In rev-vdW-DF2 its lone adatom is another, from a wider search.", "r²SCAN+rVV10": -0.94, "PBEsol": -1.2, "rev-vdW-DF2": -1.09, "HSE06+D3(BJ)": -0.91}, {"member": "5 atoms", "note": "Its flat form's atoms differ in height by 0.9 Å, so that form isn't a level layer. In rev-vdW-DF2 its lone adatom is another, from a wider search.", "r²SCAN+rVV10": -1.06, "rev-vdW-DF2": -0.77}, {"member": "6 atoms", "note": "Its flat form's atoms differ in height by 1.0 Å, so that form isn't a level layer. In rev-vdW-DF2 its lone adatom is another, from a wider search.", "r²SCAN+rVV10": -2.05, "PBEsol": -2.28, "rev-vdW-DF2": -1.91, "HSE06+D3(BJ)": -2.31}], "agreement": {"margin": 0.05, "all methods": {"on_each_member's_sign": {"agree": 5, "disagree": 0}, "on_each_pair's_order": {"agree": 9, "disagree": 1}}, "rev-vdW-DF2 against r²SCAN+rVV10": {"on_each_member's_sign": {"agree": 5, "disagree": 0}, "on_each_pair's_order": {"agree": 9, "disagree": 1}, "mean_difference": 0.074, "mean_absolute_difference_as_percent_of_the_mean_size": 13.1, "mean_absolute_difference_in_changes_between_members_as_percent_of_their_mean_size": 29.6}, "PBEsol against r²SCAN+rVV10": {"on_each_member's_sign": {"agree": 4, "disagree": 0}, "on_each_pair's_order": {"agree": 6, "disagree": 0}, "mean_difference": -0.03, "mean_absolute_difference_as_percent_of_the_mean_size": 20.5, "mean_absolute_difference_in_changes_between_members_as_percent_of_their_mean_size": 38.9}, "HSE06+D3(BJ) against r²SCAN+rVV10": {"on_each_member's_sign": {"agree": 3, "disagree": 0}, "on_each_pair's_order": {"agree": 3, "disagree": 0}, "mean_difference": -0.0833, "mean_absolute_difference_as_percent_of_the_mean_size": 9.0, "mean_absolute_difference_in_changes_between_members_as_percent_of_their_mean_size": 18.4}}}, {"quantity": "binding of the last atom, against a lone adatom, in eV", "methods_and_checks": ["Slab DFT in our DFT code, on the lowest flat and heaped clusters that a search with learned potentials and DFT found. Each semilocal method relaxed those, and any hybrid's or VASP's values are single points. A positive binding is a gain. One that breaks or much stretches a bond of the slab counts as reacted, and is used only where no other was found, or where most clusters react. A cluster is heaped if an atom sits on top of others, or stands over 1.2 Å above one and clearly further from the slab, so an upright one counts. Any other is called flat, and can be tilted, puckered or even three-dimensional. Either may be a saddle. This method missed our own marks against measurements. In r²SCAN+rVV10, dimers' binding on metals had a median error of 47% (0.09 eV; always guessing the measured median gives 34%), too strong in 6 of 14, with the right sign in 10 of 11 changes over 0.1 eV. Lone atoms' binding, nearly all on metals, had a median error of 26% (0.53 eV; always guessing the measured median gives 15%), too strong in 21 of 26, with the right sign in 48 of 62 changes over 0.1 eV. Whether the flat cluster of six is the lower gave the observed wetting in 50 of 59 pairs, and wrongly said 'wets' in 9 and 'does not wet' in 0, while guessing that metals alone are wetted gets 50. No nitride, silica or passivated face was among these. The search can miss a form's lowest cluster, and the slab, its mesh or a sheet's cell can be too small. A search of twice the effort from another seed, on 25 random pairs whose surface mostly stays intact, ended over 0.1 eV lower for 8 of 129 structures and as much higher for 1 (by at most 1.2 eV, or 11% of that one's binding against free atoms). It found 6 forms that the first hadn't, and missed 3. With a denser mesh (and a metal one layer thicker) or a wider sheet, the binding per atom of 12 clusters of four against free atoms moved by at most 0.09 eV (2%). Heaped less flat moved by at most 0.11 eV (10% of its mean size), but for one case whose new search missed the lowest heap, by 2.0 eV."], "members": [{"member": "2 atoms", "note": "In rev-vdW-DF2 its lone adatom is another, from a wider search.", "r²SCAN+rVV10": 3.21, "PBEsol": 3.27, "rev-vdW-DF2": 3.29, "HSE06+D3(BJ)": 3.08}, {"member": "3 atoms", "note": "In rev-vdW-DF2 its lone adatom is another, from a wider search.", "r²SCAN+rVV10": 3.68, "PBEsol": 4.04, "rev-vdW-DF2": 3.63}, {"member": "4 atoms", "note": "Its flat form's atoms differ in height by 1.1 Å, so that form isn't a level layer. In rev-vdW-DF2 its lone adatom is another, from a wider search.", "r²SCAN+rVV10": 4.12, "PBEsol": 4.55, "rev-vdW-DF2": 4.4}, {"member": "5 atoms", "note": "Its flat form's atoms differ in height by 0.9 Å, so that form isn't a level layer. In rev-vdW-DF2 its lone adatom is another, from a wider search.", "r²SCAN+rVV10": 3.63, "PBEsol": 3.71, "rev-vdW-DF2": 3.44}, {"member": "6 atoms", "note": "Its flat form's atoms differ in height by 1.0 Å, so that form isn't a level layer. In rev-vdW-DF2 its lone adatom is another, from a wider search.", "r²SCAN+rVV10": 5.04, "PBEsol": 5.25, "rev-vdW-DF2": 4.94}], "agreement": {"margin": 0.05, "all methods": {"on_each_member's_sign": {"agree": 5, "disagree": 0}, "on_each_pair's_order": {"agree": 9, "disagree": 0, "too_close_to_tell": 1}}, "PBEsol against r²SCAN+rVV10": {"on_each_member's_sign": {"agree": 5, "disagree": 0}, "on_each_pair's_order": {"agree": 9, "disagree": 0, "too_close_to_tell": 1}, "mean_difference": 0.228, "mean_absolute_difference_as_percent_of_the_mean_size": 5.8, "mean_absolute_difference_in_changes_between_members_as_percent_of_their_mean_size": 24.6}, "rev-vdW-DF2 against r²SCAN+rVV10": {"on_each_member's_sign": {"agree": 5, "disagree": 0}, "on_each_pair's_order": {"agree": 9, "disagree": 0, "too_close_to_tell": 1}, "mean_difference": 0.004, "mean_absolute_difference_as_percent_of_the_mean_size": 3.6, "mean_absolute_difference_in_changes_between_members_as_percent_of_their_mean_size": 27.0}}}, {"quantity": "energy per atom over the bulk metal, in eV", "methods_and_checks": ["Slab DFT in our DFT code, on the lowest flat and heaped clusters that a search with learned potentials and DFT found. Each semilocal method relaxed those, and any hybrid's or VASP's values are single points. A positive binding is a gain. One that breaks or much stretches a bond of the slab counts as reacted, and is used only where no other was found, or where most clusters react. A cluster is heaped if an atom sits on top of others, or stands over 1.2 Å above one and clearly further from the slab, so an upright one counts. Any other is called flat, and can be tilted, puckered or even three-dimensional. Either may be a saddle. This method missed our own marks against measurements. In r²SCAN+rVV10, dimers' binding on metals had a median error of 47% (0.09 eV; always guessing the measured median gives 34%), too strong in 6 of 14, with the right sign in 10 of 11 changes over 0.1 eV. Lone atoms' binding, nearly all on metals, had a median error of 26% (0.53 eV; always guessing the measured median gives 15%), too strong in 21 of 26, with the right sign in 48 of 62 changes over 0.1 eV. Whether the flat cluster of six is the lower gave the observed wetting in 50 of 59 pairs, and wrongly said 'wets' in 9 and 'does not wet' in 0, while guessing that metals alone are wetted gets 50. No nitride, silica or passivated face was among these. The search can miss a form's lowest cluster, and the slab, its mesh or a sheet's cell can be too small. A search of twice the effort from another seed, on 25 random pairs whose surface mostly stays intact, ended over 0.1 eV lower for 8 of 129 structures and as much higher for 1 (by at most 1.2 eV, or 11% of that one's binding against free atoms). It found 6 forms that the first hadn't, and missed 3. With a denser mesh (and a metal one layer thicker) or a wider sheet, the binding per atom of 12 clusters of four against free atoms moved by at most 0.09 eV (2%). Heaped less flat moved by at most 0.11 eV (10% of its mean size), but for one case whose new search missed the lowest heap, by 2.0 eV."], "members": [{"member": "2 atoms", "note": "In rev-vdW-DF2 its lone adatom is another, from a wider search.", "r²SCAN+rVV10": 4.91, "PBEsol": 5.11, "rev-vdW-DF2": 4.75}, {"member": "3 atoms", "note": "In rev-vdW-DF2 its lone adatom is another, from a wider search.", "r²SCAN+rVV10": 4.22, "PBEsol": 4.31, "rev-vdW-DF2": 4.08}, {"member": "4 atoms", "note": "Its flat form's atoms differ in height by 1.1 Å, so that form isn't a level layer. In rev-vdW-DF2 its lone adatom is another, from a wider search.", "r²SCAN+rVV10": 3.76, "PBEsol": 3.78, "rev-vdW-DF2": 3.56}, {"member": "5 atoms", "note": "Its flat form's atoms differ in height by 0.9 Å, so that form isn't a level layer. In rev-vdW-DF2 its lone adatom is another, from a wider search.", "r²SCAN+rVV10": 3.59, "PBEsol": 3.63, "rev-vdW-DF2": 3.44}, {"member": "6 atoms", "note": "Its flat form's atoms differ in height by 1.0 Å, so that form isn't a level layer. In rev-vdW-DF2 its lone adatom is another, from a wider search.", "r²SCAN+rVV10": 3.24, "PBEsol": 3.28, "rev-vdW-DF2": 3.11}], "agreement": {"margin": 0.04, "all methods": {"on_each_member's_sign": {"agree": 5, "disagree": 0}, "on_each_pair's_order": {"agree": 10, "disagree": 0}}, "PBEsol against r²SCAN+rVV10": {"on_each_member's_sign": {"agree": 5, "disagree": 0}, "on_each_pair's_order": {"agree": 10, "disagree": 0}, "mean_difference": 0.078, "mean_absolute_difference_as_percent_of_the_mean_size": 2.0, "mean_absolute_difference_in_changes_between_members_as_percent_of_their_mean_size": 10.3}, "rev-vdW-DF2 against r²SCAN+rVV10": {"on_each_member's_sign": {"agree": 5, "disagree": 0}, "on_each_pair's_order": {"agree": 10, "disagree": 0}, "mean_difference": -0.156, "mean_absolute_difference_as_percent_of_the_mean_size": 4.0, "mean_absolute_difference_in_changes_between_members_as_percent_of_their_mean_size": 4.0}}}]}